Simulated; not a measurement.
{"material": "Fm-3m Pt(100) on Pbca PdS₂(001)", "family": "metals on semiconductors and insulators", "design": {"substrate": "PdS2", "film": "Pt", "fit": 1}, "method": "One abrupt interface between two stoichiometric slabs in vacuum, at 0 K, with the film strained to the substrate. Each crystal was relaxed beforehand in r²SCAN+rVV10 in VASP. The learned potential PET-MAD ranked its faces and endings, and with D3 chose the arrangement, and but for a ferromagnet set the film's thinning and inner displacements and each slab's far face, which DFT holds as they are. r²SCAN+rVV10 in our DFT code (PAW, 480 eV, dipole correction) relaxed up to 6 Å on each side of the interface, and the same atoms of each slab alone, for up to three pairs of endings. The values are those of the pair with the highest work of separation less what its two cuts cost in the potential. Band edges are those of the unstrained bulk crystals in HSE06, plus any spin–orbit shift from r²SCAN in VASP, lined up by the atoms' potentials in each slab's middle, and followed to the interface along any field there.", "check_against_measurements": {"summary": "The barriers were compared with published measurements on 249 pairs, whatever face was measured and with a pair's two barriers related by its measured gap, and were 0.45 eV off for electrons and 0.53 for holes (root mean square), with the largest misses on wide gaps. Their differences between two substrates under one metal beat predicting none, though for electrons only narrowly without the gaps of over 5 eV, but those between two metals on one substrate didn't: they were 0.44 eV off against 0.38, though 70% of those measured at 0.2 eV or more had the right sign. The works were compared with those of 62 pairs, mostly from liquid drops on ceramics or glass and then raised by 28% (the median by which the solid metals' calculated surface energies exceed their liquids' measured surface tensions), and were 0.76 J/m² too high on average, most of all on nitrides, SiC and diamond, and their differences were worse than predicting none (1.04 against 0.54 J/m²). The dipole is unchecked. Where two metals' barriers were calculated to differ by 0.65 eV or more, the measured difference was typically a third of that, so a ranking of metals is the calculation's, and may not hold in real contacts. The 25 electron barriers that were calculated at 0.6 eV or less, with 1.5 eV or more for holes, were 0.5 eV too low on average. About a fifth of the library was added after this comparison: most of its magnets, ordered alloys and semimetals, every crystal of over 24 atoms, and those with Pr, Nd or a noble gas. Eleven electron barriers with those metals, seven of them Cr's, were then 0.77 eV off, or 0.43 without Cr on BN, which was 2.2 eV too low. Three more were stopped unfinished.", "properties": {"electron barrier": {"bar": "missed, with an error in a change of substrate of 0.63 eV, against a bar of 0.40 and 1.31 for predicting no change", "least_change_taken_as_resolved": "0.65 eV"}, "hole barrier": {"bar": "missed, with an error in a change of substrate of 0.80 eV, against a bar of 0.40 and 1.71 for predicting no change", "least_change_taken_as_resolved": "0.8 eV"}}, "failed": {"a barrier's change between two metals on one substrate": "an error of 0.44 eV, against a bar of 0.40 and 0.38 for predicting no change", "work of separation": "an error in a change of 1.04 J/m², against a bar of 0.45 and 0.54 for predicting no change"}}, "known_limit": "Against measurements of liquid metals on crystals with a gap, this method's works of separation did worse than predicting no change. They are those of ideal, clean faces, and can be many times the measured ones, above all on diamond, SiC and nitrides.", "warnings": ["Nothing tests whether the two crystals would react, or whether this interface could be grown. Other faces, endings or oxygen contents can give very different values."], "caution": "Some of these results are doubtful; see the notes after them.", "substrate": {"formula": "PdS2", "space_group": "Pbca", "lattice_lengths_A": [5.48, 5.559, 7.543], "face": "(001)", "cells_in_the_ending": 1, "outer_planes_before_relaxing": "S₂, Pd₂ at 0.6 Å, S₂ at 1.2 Å", "hse06_gap_eV": 0.91, "spin_orbit_coupling_included": true, "bare_ionisation_energy_eV": 5.36, "bare_electron_affinity_eV": 4.45}, "film": {"formula": "Pt", "space_group": "Fm-3m", "lattice_lengths_A": [3.935, 3.935, 3.935], "face": "(100)", "cells_in_the_ending": 1, "outer_planes_before_relaxing": "Pt, Pt at 2.0 Å", "bare_work_function_eV": 5.84}, "fit": "4 cells of Pt(100) on 1 of PdS₂(001), with [01-1] along [100], in 30.5 Å² and 60 atoms; the film is strained by −0.1% and −1.5% in the plane and +1.4% along its normal", "values": {"electron_barrier_eV": 0.33, "hole_barrier_eV": 0.58, "work_of_separation_J_per_m2": 1.93, "shortest_distance_across_A": 2.21, "interface_dipole_eV": 1.06}, "standard_errors": {"electron_barrier_eV": 0.2, "hole_barrier_eV": 0.2}, "definitions": {"electron_barrier_eV": "The substrate's conduction edge less the Fermi level.", "hole_barrier_eV": "The Fermi level less the substrate's valence edge.", "work_of_separation_J_per_m2": "The energy to part the interface into two relaxed slabs, with the film still strained.", "shortest_distance_across_A": "The shortest distance between an atom of the substrate and one of the film.", "interface_dipole_eV": "How far joining raises the film's levels against the substrate's, from where a common vacuum level puts them.", "standard_errors": "Rough allowances for tied endings, a field in a slab or charge in r²SCAN's bands. They aren't statistical, and leave out the method's own error."}, "search": ["the learned potential PET-MAD, with D3's dispersion, relaxed 32 placings, and has a work of separation of 1.99 J/m² for this one", "PdS₂ ends, before relaxing and in one cell of its face, in S₂, Pd₂ at 0.6 Å, S₂ at 1.2 Å"], "other_endings": [], "bonding": "shortest distance across 2.21 Å (Pt–S, the film's atom first); contacts within 1.17 times their covalent radii and 0.7 Å of both atoms' shortest: Pt–S 6.6 per nm² at 2.21 Å, Pt–Pd 6.6 per nm² at 2.87 Å", "structure": {"cell_A": [[5.48, 0.0, 0.0], [0.0, 5.559, 0.0], [0.0, 0.0, 46.08]], "symbols": "S S Pd Pd S S S S Pd Pd S S S S Pd Pd S S S S Pd Pd S S S S Pd Pd S S S S Pd Pd S S Pt Pt Pt Pt Pt Pt Pt Pt Pt Pt Pt Pt Pt Pt Pt Pt Pt Pt Pt Pt Pt Pt Pt Pt", "substrate_atoms": 36, "positions_from_the_learned_potential_A": [[4.91, 4.93, 7.02], [3.31, 2.15, 7.02], [2.75, 5.54, 7.67], [5.47, 2.76, 7.67], [0.58, 0.6, 8.26], [2.16, 3.38, 8.25], [3.32, 0.61, 10.77], [4.9, 3.39, 10.77], [0.0, 0.0, 11.37], [2.74, 2.78, 11.37], [2.17, 4.95, 11.99], [0.57, 2.17, 11.99], [4.91, 4.95, 14.53], [3.31, 2.17, 14.53], [2.74, 0.0, 15.14], [0.0, 2.78, 15.14], [0.57, 0.61, 15.76], [2.17, 3.39, 15.76], [3.31, 0.61, 18.3], [4.91, 3.39, 18.3], [0.0, 0.0, 18.91], [2.74, 2.78, 18.91], [2.17, 4.95, 19.53], [0.57, 2.17, 19.53], [4.91, 4.95, 22.07], [3.31, 2.17, 22.07], [2.74, 5.56, 22.68], [5.48, 2.78, 22.68], [0.58, 0.62, 23.3], [2.16, 3.39, 23.3], [3.32, 0.77, 25.75], [4.9, 3.54, 25.75], [0.0, 0.15, 26.41], [2.74, 2.93, 26.41], [2.18, 5.09, 27.01], [0.56, 2.31, 27.01], [4.12, 3.93, 39.06], [2.75, 5.32, 37.12], [4.12, 3.93, 35.13], [2.75, 5.32, 33.17], [4.12, 3.93, 31.14], [2.77, 5.36, 29.13], [1.38, 3.93, 39.06], [0.01, 5.32, 37.12], [1.38, 3.93, 35.13], [0.0, 5.32, 33.13], [1.37, 3.94, 31.17], [5.47, 5.34, 29.2], [4.12, 1.15, 39.06], [2.75, 2.54, 37.12], [4.12, 1.15, 35.13], [2.75, 2.54, 33.13], [4.11, 1.15, 31.14], [2.76, 2.55, 29.21], [1.38, 1.15, 39.06], [0.01, 2.54, 37.12], [1.38, 1.15, 35.13], [0.01, 2.54, 33.17], [1.37, 1.16, 31.17], [5.46, 2.59, 29.13]], "relaxed_positions_A": [[4.91, 4.93, 7.02], [3.31, 2.15, 7.02], [2.75, 5.54, 7.67], [5.47, 2.76, 7.67], [0.58, 0.6, 8.26], [2.16, 3.38, 8.25], [3.32, 0.61, 10.77], [4.9, 3.39, 10.77], [0.0, 0.0, 11.37], [2.74, 2.78, 11.37], [2.17, 4.95, 11.99], [0.57, 2.17, 11.99], [4.91, 4.95, 14.53], [3.31, 2.17, 14.53], [2.74, 0.0, 15.14], [0.0, 2.78, 15.14], [0.57, 0.61, 15.76], [2.17, 3.39, 15.76], [3.31, 0.61, 18.3], [4.91, 3.39, 18.3], [0.0, 0.0, 18.91], [2.74, 2.78, 18.91], [2.17, 4.95, 19.53], [0.57, 2.17, 19.53], [4.91, 4.95, 22.07], [3.31, 2.17, 22.07], [2.74, 5.56, 22.7], [5.48, 2.78, 22.69], [0.57, 0.61, 23.31], [2.17, 3.39, 23.31], [3.31, 0.74, 25.69], [4.91, 3.51, 25.69], [-0.01, 0.12, 26.37], [2.75, 2.9, 26.37], [2.19, 5.07, 26.98], [0.56, 2.29, 26.98], [4.11, 3.93, 39.06], [2.74, 5.31, 37.12], [4.11, 3.92, 35.13], [2.74, 5.31, 33.18], [4.12, 3.92, 31.16], [2.77, 5.35, 29.1], [1.37, 3.93, 39.06], [0.0, 5.31, 37.12], [1.37, 3.92, 35.13], [0.0, 5.32, 33.13], [1.37, 3.93, 31.17], [5.47, 5.31, 29.22], [4.11, 1.15, 39.06], [2.74, 2.54, 37.12], [4.11, 1.15, 35.13], [2.75, 2.54, 33.13], [4.11, 1.14, 31.16], [2.76, 2.54, 29.22], [1.37, 1.15, 39.06], [0.0, 2.54, 37.12], [1.37, 1.15, 35.13], [0.0, 2.53, 33.18], [1.38, 1.15, 31.17], [5.46, 2.57, 29.1]], "largest_force_eV_per_A": 0.011}, "notes_on_the_results": {"warnings": ["The Fermi level has reached r²SCAN's own valence band, whose carriers hold it back, so the barriers are less sure. The edges are read just behind the relaxed atoms."]}, "run_times": ["structure search with the learned potential PET-MAD and D3 (60 atoms): 104 s on 16 vCPUs (AMD EPYC).", "r²SCAN+rVV10 potentials and edges of a bulk crystal in our DFT code (12 atoms): 5 s on 16 vCPUs (AMD EPYC).", "HSE06 band edges of a bulk crystal in our DFT code (12 atoms): 8 s on 16 vCPUs (AMD EPYC).", "r²SCAN+rVV10 relaxation of a slab in our DFT code, 3 runs (24 to 60 atoms): 35 to 122 s each on 16 vCPUs (AMD EPYC, Intel Xeon).", "r²SCAN+rVV10 single point of a slab in our DFT code, 3 runs (24 to 60 atoms): 18 to 81 s each on 16 vCPUs (AMD EPYC)."]}